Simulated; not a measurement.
{"formula": "Zr(SO4)2·4H2O", "space_group": "Fddd", "property": "orbital make-up of the electronic states", "method": {"name": "r²SCAN+rVV10, with Löwdin's projections of the states", "program": "our DFT code", "known_error": "In our tests on 61 crystals, our DFT code and VASP agreed within 0.05 eV on a centre and 1 point on a share nine times in ten, but another choice of orbitals often changes a share by 10 to 60% of itself, and typically moves a centre by 0.1 eV, or by 0.3 for an early metal's d and 0.7 for a metal's p."}, "notes": ["Our DFT code projects the states on free atoms' orbitals, made orthogonal by Löwdin's method, and our own script averages over energy, so counts and shares are approximate.", "A shell's centre is the mean energy of the middle 80% of its filled states, over all its element's atoms, and its marks are the means around their 10% and 90% points. Its count includes its share of the bonds, so a formally empty shell has one too.", "What a shell has below the lowest energy that is counted, as in the 2s bands of N, O and F, is left out, so its count can be short.", "Energies are from the valence-band top, and states are counted down to −12 eV. A shell may have gaps between its marks, so its centre is a mean and needn't be a level. Weight in a distant band can pull a mark far out, and the centre too.", "The shares of the highest filled and the lowest empty state are means over any states that are degenerate with them. Those within 0.3 eV can differ, since a flatter band nearby can outweigh that state.", "The rest of the states lies in shells that aren't named, such as most elements' outer s, or in no orbital, as between the atoms. Most metals' empty p shells aren't projected on, so their neighbours' counts and shares take in part of that weight.", "The remaining notes are on the crystal's structure and ground state.", "The gap in r²SCAN+rVV10 is typically 20 to 30% too narrow, by our tests."], "values": {"filled_shells": {"Zr 4d": {"electrons_per_atom": 1.7, "centre_eV": -4.74, "lower_mark_eV": -8.1, "upper_mark_eV": -1.7}, "H 1s": {"electrons_per_atom": 0.4, "centre_eV": -7.09, "lower_mark_eV": -8.5, "upper_mark_eV": -4.7}, "S 3p": {"electrons_per_atom": 1.2, "centre_eV": -6.09, "lower_mark_eV": -7.5, "upper_mark_eV": -3.5}, "O 2p": {"electrons_per_atom": 4.9, "centre_eV": -3.25, "lower_mark_eV": -7.3, "upper_mark_eV": -0.4}}, "shares_within_0.3_eV_of_the_valence_band_top_percent": {"O 2p": 98, "the rest": 1}, "shares_within_0.3_eV_of_the_conduction_band_bottom_percent": {"Zr 4d": 81, "O 2p": 12, "S 3p": 1, "H 1s": 1, "the rest": 4}, "shares_of_the_highest_filled_state_percent": {"O 2p": 99, "the rest": 1}, "shares_of_the_lowest_empty_state_percent": {"Zr 4d": 80, "O 2p": 12, "S 3p": 3, "H 1s": 1, "the rest": 4}}, "structure": {"origin_choice": 2, "cell": {"a": 5.407, "b": 11.694, "c": 25.825}, "sites": [["Zr", "8a", 0.125, 0.125, 0.125], ["H", "32h", 0.064, 0.0036, 0.3079], ["H", "32h", 0.1174, 0.3553, 0.2746], ["S", "16g", 0.125, 0.125, 0.4314], ["O", "32h", 0.0958, 0.3192, 0.3089], ["O", "32h", 0.0965, 0.3569, 0.7133], ["O", "32h", 0.0966, 0.0238, 0.8528]], "relaxed_in": "r²SCAN+rVV10", "starting_structure": "a guess, made by putting other elements into another crystal's structure, and relaxing or resizing it with learned potentials"}, "ground_state": {"method": "r²SCAN+rVV10", "program": "our DFT code", "energy_above_hull_meV_per_atom": 0, "magnetic_order": "none"}, "run_times": {"this_property": ["Our DFT code, r²SCAN+rVV10 single point with density of states (46 atoms, 5×5×5 k-mesh, 12×12×12 k-mesh for the density of states): 2.8 min on 16 vCPUs (Intel Xeon)."]}}